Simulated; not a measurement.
{"film": "amorphous In–Ga–Zn oxide (In:Ga:Zn = 1:3:6)", "defect": "one added O", "series": "Added O atoms in amorphous In–Ga–Zn oxide (In:Ga:Zn = 1:3:6), from site to site", "method": "Plane-wave PAW DFT in our DFT code, at the one k-point (¼, ¼, ¼) and at the film's own fixed lattice. r²SCAN found the structures, with the middle of a smooth cutoff at 330 eV in the searches and then at 540 eV. HSE06, DD-PBE0 and HISS are single points at those structures, at 510 eV. DD-PBE0 has 1/ε∞ = 0.288 of exact exchange, by the film's calculated ε∞, and HISS is a double range-separated hybrid. An even number of electrons was relaxed without spin, and then tested for a lower magnetic state in r²SCAN, but in the hybrids only at a peroxide's saddles with a narrow gap. \"HSE06, relaxed\" is no single point, but has each structure converged again in HSE06. At each charge DFT relaxed starting structures about the site. Where a first round of those gave a form of the wanted sort, with an even number of electrons, a learned potential proposed more. The lowest form of that sort was taken, which needn't be the lowest in the cell. Where hops were searched, it then settled, step by step, into any lower minimum that it reaches with its charge kept, either over less than 0.2 eV or, if that minimum is no hop away, by a way no higher than its lowest hop. The film wasn't annealed about it. At −2 the added O is an oxide ion like the rest, and is taken to be the one that is left over when all O are matched to the perfect film's sites by the least movement. At 0 two O are bonded, as a peroxide. The first starts lay within about 3.5 Å of the chosen O, and were followed wherever they relaxed to. The charge −1, which has one hole within 4.2 Å of the added O, was searched from their forms. A single hole counts as trapped if two atoms have at least 0.45 of its spin in r²SCAN, by Hirshfeld's moments. r²SCAN tends to spread a hole, and to distort the film too little about it. It may find none where a hybrid would, and the hybrids' single points may bind one too weakly. That, or a missed form, would make the correlation energy U too low. So a hole was also relaxed in HSE06 directly, with the metals pushed back from one O near the defect, and the spin set there. It began from r²SCAN's lowest minimum, or from the form with no hole, and r²SCAN's starts may include its result. In \"HSE06, relaxed\", levels and comparisons between sites take the lower of the two forms, unless that hole went over 4.2 Å away. Where it's over 0.1 eV the lower, those comparisons leave out the other methods' values that involve this charge, as a film's means always do. They leave out those values in every method where HSE06's hole didn't stay at the defect, and r²SCAN's lies over 0.2 eV above one that spread or went elsewhere. A hop moves the defect by over 1.5 Å, or changes which anions are bonded to each other. It keeps its charge all the way, and in r²SCAN has a barrier back of at least 0.15 eV. Ways on which the charge leaves for a band weren't aimed at, and don't count. An oxide ion often moves by pushing on the next, so any O within 3 Å of it may make that move. But where the spare's own place moves no more than 1.5 Å, it's called a rearrangement, and isn't ranked among the ion's hops. A peroxide's paths were searched without spin, so a lower one on which its two holes part would be missed. A hop's barrier is r²SCAN's highest saddle over the start, with no zero-point energy or correction for images. Where it has several, those within 0.1 eV of that one were tested too, and some lower ones, as where its prefactor is large. So was every saddle at which a peroxide's bond is over 1.6 Å long, or shared with a third O, as the hybrids raise those. Its rate adds the waiting time over any of them that lengthens the wait by a quarter or more in some method. An untested one may still be the slowest. A rate is along that one way, and counts no time in any minimum but the start. A hop's end may fall further. A single hop may be undone, so these aren't the activation energies of diffusion. Climbing-image nudged elastic bands (NEBs) ran towards the likeliest neighbouring minima. A saddle was sought at each hump, and any that converged was relaxed down both sides, until saddles, or NEBs with no hump, joined the two ends, or a few rounds had run. The lowest hops found are given, with each sort of end in turn. Rates are from harmonic transition-state theory with quantum modes and no thermal expansion, times Skodje and Truhlar's tunnelling factor for a parabolic barrier. A prefactor is one saddle's rate divided by exp(−barrier/kT), so it includes the zero-point energy, which the barrier leaves out. Every method's rate has r²SCAN's prefactor, in which any other mode within 15 cm⁻¹ of zero counts as 15. The modes are the whole cell's, at the lower cutoff. Structures and charges are r²SCAN's. A way that was still unjoined after a few rounds of NEBs was dropped, unless those put it under every joined hop, in which case more were run. In, Ga and Zn count as bonded to O, F or N within 2.65, 2.35 and 2.5 Å, and to Cl within 0.35 more. Two anions are bonded within 2.1 Å, or 2.3 with Cl. A metal's count of O leaves out an added O₂. Its bond to O is broken or made if it passes that length by 0.15 Å on both sides.", "film's_making": "The film is modelled by 8 cubic, periodic and stoichiometric cells of 154 atoms, with no surface and no hydrogen of their own. A learned potential cooled each from a melt, at 10 K/ps from 1,900 to 700 K, at no pressure. r²SCAN relaxed the cells to zero pressure, though a cube keeps a shear stress of about 1 GPa, and aged them: it put a vacancy (neutral, and +2) or a proton at each O, or a hydride beside each metal atom, relaxed, undid that and relaxed again, and kept any form that was over 0.04 eV lower with no O–O or metal–metal bond. A wider search can still find lower ones. A sputtered or ALD film isn't made so, and its structure may differ.", "known_errors": "At 14 sites of seven such defects in two compositions, r²SCAN's search was repeated with about twice the starts and paths. Two, of F and Cl in an O's place, found lower starts and hadn't ended. Of the others' 14 lowest barriers, eight stayed within 0.05 eV, and six fell, by 3 to 23%, so a lower hop is often missed. Converged again in cells four times as large, in r²SCAN at the lower cutoff, 13 barriers moved by 0.06 eV (root mean square; 4% of their mean), and one of them by about 20%. Another, which moves 26 atoms, didn't converge there. At the same structures, 94 r²SCAN barriers, none of them O₂'s, differed in VASP by 0.05 eV (root mean square; 4% of their mean), and the oxide ion's by 9%. Against the RPA at the same structures, 131 barriers of F, Cl, N₂ and the oxide ion differed by 8% in r²SCAN, 4% in HSE06, 5% in DD-PBE0 and 14% in HISS (root mean squares, over their mean of 1.3 eV). But 31 of a peroxide were on average 5% under the RPA's in r²SCAN, and 28% over it in HSE06, 33% in DD-PBE0 and 55% in HISS. These defects' prefactors weren't tested, and nor was the harmonic approximation.", "lab_check": "We know of no measured barrier or rate that is surely this defect's, so these values are unchecked.", "cell": {"atoms": "In7 Ga21 Zn42 O84", "side_Å": 12.48, "film's_density_g/cm³": 5.44}, "site": "cell 8, site 103, an O that was chosen at random, apart from its cell's others", "charges": [{"charge": "−2", "start": {"it_is": "an oxide ion", "its_anions": [{"atom": "O", "its_metals_(and_how_many_O_each_has)": "Ga at 1.85 Å (5 O), Ga at 1.88 Å (5 O), Zn at 1.96 Å (4 O)", "Bader_charge_e": -1.32}]}, "other_charges'_lowest_forms,_with_electrons_at_the_conduction_edge": {"0": {"away_Å": 5.5, "over_this_start,_with_that_move_but_no_barrier_eV": {"r²SCAN": 1.88, "HSE06": 2.41, "DD-PBE0": 3.34, "HISS": 3.29, "HSE06, relaxed": 2.44}}, "−1": {"away_Å": 5.9, "over_this_start,_with_that_move_but_no_barrier_eV": {"r²SCAN": 1.09, "HSE06": 1.61, "DD-PBE0": 2.11, "HISS": 2.21, "HSE06, relaxed": 1.6}}}, "search": "22 relaxations at neighbouring places, 20 NEBs and 20 saddles, some of which may be the same", "hops": [{"hop": "the spare oxide ion moves on", "the_spare's_place_moves,_whichever_O_takes_it,_by_Å": 3.81, "saddles_on_the_way": 2, "film's_change": {"furthest_move": "O by 2.08 Å", "move_over_0.5_Å": "5 O and 1 Ga", "bonds_broken": "2 Ga–O and 3 Zn–O", "bonds_made": "1 In–O, 1 Ga–O and 2 Zn–O"}, "saddle": {"its_unstable_mode_moves_most": "O", "moving_O's_metals": "Zn at 1.89 Å (4 O), Ga at 1.91 Å (5 O), Ga at 1.96 Å (5 O)", "atoms_within_3.5_Å_of_the_moving_O_xyz": "O 0.00 0.00 0.00; Zn 1.74 -0.74 -0.07; Ga -1.88 0.29 -0.17; Ga 0.47 1.86 -0.37; O -1.31 1.90 -0.94; O 2.21 1.13 -0.56; O -1.99 0.54 1.70; Zn -0.35 1.38 2.59; O -2.65 -1.25 -0.81; O 0.42 2.75 1.32; Zn -0.20 0.09 -3.17; O 2.09 -2.54 -0.54; O 2.49 -1.14 1.93; O -0.52 -1.91 2.81; Ga -2.12 -1.13 2.47", "imaginary_wavenumber_cm⁻¹": 73}, "end": {"it_is": "an oxide ion", "its_anions": [{"atom": "O", "its_metals_(and_how_many_O_each_has)": "Ga at 1.85 Å (4 O), Ga at 1.97 Å (5 O), Zn at 1.97 Å (4 O)", "Bader_charge_e": -1.34}]}, "end_over_the_start_eV": {"r²SCAN": 0.17, "HSE06": 0.2, "DD-PBE0": 0.2, "HISS": 0.15, "HSE06, relaxed": 0.2}, "barrier_eV": {"r²SCAN": 0.52, "HSE06": 0.53, "DD-PBE0": 0.53, "HISS": 0.55, "HSE06, relaxed": 0.53}, "barrier's_range_across_methods": {"eV": 0.03, "percent_of_their_mean": 6}, "zero-point_change_eV": 0.0, "rates": {"100 °C": {"prefactor_THz": 1.9, "log10_of_the_rate_per_second": {"r²SCAN": 5.2, "HSE06": 5.2, "DD-PBE0": 5.2, "HISS": 4.8, "HSE06, relaxed": 5.2}, "range_in_decades": 0.4}, "250 °C": {"prefactor_THz": 1.9, "log10_of_the_rate_per_second": {"r²SCAN": 7.2, "HSE06": 7.2, "DD-PBE0": 7.2, "HISS": 6.9, "HSE06, relaxed": 7.2}, "range_in_decades": 0.3}, "400 °C": {"prefactor_THz": 1.9, "log10_of_the_rate_per_second": {"r²SCAN": 8.4, "HSE06": 8.3, "DD-PBE0": 8.3, "HISS": 8.1, "HSE06, relaxed": 8.3}, "range_in_decades": 0.2}}}, {"hop": "the spare oxide ion moves on", "the_spare's_place_moves,_whichever_O_takes_it,_by_Å": 6.44, "saddles_on_the_way": 2, "film's_change": {"furthest_move": "O by 2.42 Å", "move_over_0.5_Å": "5 O, 2 Zn and 1 In", "bonds_broken": "2 In–O, 2 Ga–O and 3 Zn–O", "bonds_made": "4 In–O, 1 Ga–O and 2 Zn–O"}, "saddle": {"its_unstable_mode_moves_most": "O", "moving_O's_metals": "Zn at 1.92 Å (4 O), Zn at 1.92 Å (3 O), In at 2.18 Å (5 O)", "atoms_within_3.5_Å_of_the_moving_O_xyz": "O 0.00 0.00 0.00; Zn -0.01 1.20 -1.50; Zn 1.78 0.15 0.71; In -1.47 -1.56 -0.39; Ga -1.79 1.29 1.39; O -2.56 -0.21 0.78; O -0.78 -0.10 -2.75; O -0.87 2.71 0.71; O 2.43 -1.57 0.98; O -0.64 -3.00 0.86; O 2.24 1.99 1.10; O 1.82 1.80 -2.03; Ga 0.81 3.18 1.17", "imaginary_wavenumber_cm⁻¹": 64}, "end": {"it_is": "an oxide ion", "its_anions": [{"atom": "O", "its_metals_(and_how_many_O_each_has)": "Ga at 1.99 Å (5 O), In at 2.10 Å (6 O), In at 2.10 Å (6 O)", "Bader_charge_e": -1.28}]}, "end_over_the_start_eV": {"r²SCAN": 0.6, "HSE06": 0.64, "DD-PBE0": 0.63, "HISS": 0.58, "HSE06, relaxed": 0.64}, "barrier_eV": {"r²SCAN": 1.07, "HSE06": 1.08, "DD-PBE0": 1.07, "HISS": 1.01, "HSE06, relaxed": 1.08}, "barrier's_range_across_methods": {"eV": 0.07, "percent_of_their_mean": 7}, "zero-point_change_eV": 0.02, "rates": {"100 °C": {"prefactor_THz": 2.7, "log10_of_the_rate_per_second": {"r²SCAN": -2.0, "HSE06": -2.2, "DD-PBE0": -2.1, "HISS": -1.2, "HSE06, relaxed": -2.2}, "range_in_decades": 1.0}, "250 °C": {"prefactor_THz": 3.2, "log10_of_the_rate_per_second": {"r²SCAN": 2.2, "HSE06": 2.1, "DD-PBE0": 2.1, "HISS": 2.8, "HSE06, relaxed": 2.1}, "range_in_decades": 0.7}, "400 °C": {"prefactor_THz": 3.4, "log10_of_the_rate_per_second": {"r²SCAN": 4.5, "HSE06": 4.4, "DD-PBE0": 4.5, "HISS": 5.0, "HSE06, relaxed": 4.4}, "range_in_decades": 0.5}}}], "barriers_of_the_other_hops_that_were_found,_in_r²SCAN_at_the_lower_cutoff_eV": [1.29, 1.92, 2.09, 2.33]}, {"charge": "0", "start": {"it_is": "a peroxide ion", "bonds": ["O–O at 1.494 Å"], "its_anions": [{"atom": "O", "its_metals_(and_how_many_O_each_has)": "Ga at 1.95 Å (4 O), Zn at 2.00 Å (4 O), Zn at 2.23 Å (4 O)", "Bader_charge_e": -0.75}, {"atom": "O", "its_metals_(and_how_many_O_each_has)": "In at 2.31 Å (6 O), In at 2.36 Å (6 O)", "Bader_charge_e": -0.69}]}, "other_charges'_lowest_forms,_with_electrons_at_the_conduction_edge": {"−1": {"away_Å": 1.2, "over_this_start,_with_that_move_but_no_barrier_eV": {"r²SCAN": -0.8, "HSE06": -0.8, "DD-PBE0": -1.23, "HISS": -1.08, "HSE06, relaxed": -0.84}}, "−2": {"away_Å": 5.5, "over_this_start,_with_that_move_but_no_barrier_eV": {"r²SCAN": -1.88, "HSE06": -2.41, "DD-PBE0": -3.34, "HISS": -3.29, "HSE06, relaxed": -2.44}}}, "search": "36 relaxations at neighbouring places, 13 NEBs and 16 saddles, some of which may be the same", "hops": [{"hop": "the O–O bond passes to another pair of O", "saddles_on_the_way": 1, "film's_change": {"furthest_move": "O by 1.50 Å", "move_over_0.5_Å": "2 O", "bonds_broken": "1 In–O and 1 Zn–O", "bonds_made": "1 In–O and 1 Zn–O"}, "saddle": {"its_unstable_mode_moves_most": "O", "bonds": ["O–O at 1.983 Å", "O–O at 1.940 Å"], "its_anions": [{"atom": "O", "its_metals_(and_how_many_O_each_has)": "In at 2.18 Å (6 O), Zn at 2.25 Å (5 O), In at 2.27 Å (6 O), In at 2.27 Å (5 O)", "Bader_charge_e": -1.05}, {"atom": "O", "its_metals_(and_how_many_O_each_has)": "In at 2.22 Å (6 O), In at 2.25 Å (6 O)", "Bader_charge_e": -0.68}, {"atom": "O", "its_metals_(and_how_many_O_each_has)": "Ga at 1.87 Å (4 O), Zn at 1.93 Å (4 O), Zn at 2.04 Å (4 O)", "Bader_charge_e": -1.04}], "moving_O's_metals": "In at 2.22 Å (6 O), In at 2.25 Å (6 O)", "atoms_within_3.5_Å_of_the_moving_O_xyz": "O 0.00 0.00 0.00; O 0.79 0.43 -1.72; O -0.49 -0.53 1.85; In 0.33 1.56 1.54; In -2.03 -0.91 0.35; Ga 0.96 -1.37 -2.19; O 2.42 1.27 0.89; Zn 2.51 1.31 -1.06; O -2.81 0.97 0.92; O 1.21 -2.71 -0.98; Zn -0.53 1.23 -2.88; O -0.78 3.05 0.46; Zn 2.46 -0.34 2.17; Ga -2.35 2.32 -0.24; O -1.39 -2.96 0.62; O -0.69 -2.13 -2.58; O -3.02 -0.87 -1.47; O -1.85 2.20 -1.97", "imaginary_wavenumber_cm⁻¹": 258}, "end": {"it_is": "a peroxide ion", "bonds": ["O–O at 1.521 Å"], "its_anions": [{"atom": "O", "its_metals_(and_how_many_O_each_has)": "In at 2.13 Å (5 O), In at 2.23 Å (6 O)", "Bader_charge_e": -0.68}, {"atom": "O", "its_metals_(and_how_many_O_each_has)": "Zn at 2.15 Å (5 O), In at 2.22 Å (6 O), In at 2.22 Å (6 O)", "Bader_charge_e": -0.75}]}, "end_over_the_start_eV": {"r²SCAN": -0.14, "HSE06": -0.17, "DD-PBE0": -0.18, "HISS": -0.2, "HSE06, relaxed": -0.18}, "barrier_eV": {"r²SCAN": 0.38, "HSE06": 0.77, "DD-PBE0": 0.86, "HISS": 1.08, "HSE06, relaxed": 0.76}, "barrier's_range_across_methods": {"eV": 0.7, "percent_of_their_mean": 91}, "zero-point_change_eV": -0.03, "rates": {"100 °C": {"prefactor_THz": 7.6, "log10_of_the_rate_per_second": {"r²SCAN": 7.7, "HSE06": 2.5, "DD-PBE0": 1.3, "HISS": -1.8, "HSE06, relaxed": 2.7}, "range_in_decades": 9.5}, "250 °C": {"prefactor_THz": 6.6, "log10_of_the_rate_per_second": {"r²SCAN": 9.1, "HSE06": 5.4, "DD-PBE0": 4.5, "HISS": 2.4, "HSE06, relaxed": 5.5}, "range_in_decades": 6.7}, "400 °C": {"prefactor_THz": 6.2, "log10_of_the_rate_per_second": {"r²SCAN": 9.9, "HSE06": 7.0, "DD-PBE0": 6.3, "HISS": 4.7, "HSE06, relaxed": 7.1}, "range_in_decades": 5.2}}}], "barriers_of_the_other_hops_that_were_found,_in_r²SCAN_at_the_lower_cutoff_eV": [1.16, 1.19, 1.29, 1.49, 1.76, 2.13], "notes": ["r²SCAN's search also met a minimum 0.26 eV under the start, with the defect 2.9 Å away and 3 of the atoms moved by over 0.5 Å.", "In r²SCAN, HSE06, DD-PBE0, HISS and relaxed HSE06, another charge's lowest form lies under the top of every hop that was found, so it may sooner change its charge in a film that has free electrons. Doing so in place may take more."]}], "note_on_the_runs": "A run of rough relaxations has up to four, with the time of all and the steps of the longest.", "run_times": ["rough r²SCAN relaxations of a search, in our DFT code, 15 runs (155 atoms): 290 to 1,761 s each on 4 vCPUs (AMD EPYC, Intel Xeon).", "rough r²SCAN bands, with their saddles and descents, in our DFT code, 33 runs (155 atoms): 114 to 3,440 s each on 4 vCPUs (AMD EPYC, Intel Xeon).", "r²SCAN saddle search and single point, in our DFT code, 3 runs (155 atoms): 246 to 320 s each on 8 vCPUs (AMD EPYC).", "single points in HSE06, DD-PBE0, HISS, with the search for lower states, in our DFT code, 6 runs (155 atoms): 36 to 50 s each on one H100.", "HSE06 saddle search and single point, in our DFT code, 3 runs (155 atoms): 27 to 48 s each on one H100.", "r²SCAN relaxation and single point, in our DFT code, 3 runs (155 atoms): 158 to 219 s each on 8 vCPUs (AMD EPYC).", "HSE06 relaxation and single point, in our DFT code, 3 runs (155 atoms): 21 to 23 s each on one H100.", "the whole cell's rough r²SCAN force constants, by finite differences, in our DFT code, 6 runs (155 atoms): 149 to 172 s each on one H100.", "single points in r²SCAN, HSE06, DD-PBE0, HISS, with the search for lower states, in our DFT code, 2 runs (155 atoms): 38 to 57 s each on one H100."]}